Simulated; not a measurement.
{"material": "I4/mmm K₂HgO₂(001) on F-43m TiNiSn(100)", "family": "junctions of semiconductors and insulators", "design": {"substrate": "TiNiSn", "film": "K2HgO2", "fit": 1}, "method": "One abrupt interface between two stoichiometric slabs in vacuum, at 0 K, with the film strained to the substrate. Indices are on the axes of each space group's standard setting. Each crystal was relaxed beforehand in r²SCAN+rVV10 in VASP. The learned potential PET-MAD ranked its faces and endings, and with D3 chose the arrangement, and but for magnetic metals and some other magnets set the film's thinning and inner displacements and each slab's far face, which DFT holds as they are. r²SCAN+rVV10 in our DFT code (PAW, 480 eV, dipole correction) relaxed up to 6 Å on each side of the interface, and the same atoms of each slab alone, for up to three pairs of endings. The values are those of the pair with the highest work of separation less the cost of its two cuts, which is the potential's less what the bare slabs gain in DFT. Band edges are those of the unstrained bulk crystals in HSE06, plus any spin–orbit shift from r²SCAN in VASP, lined up by the atoms' potentials in each slab's middle, and followed to the interface along any field there.", "check_against_measurements": {"summary": "The valence offsets were compared with published measurements on 103 pairs, whatever face was measured, and the conduction offsets on 40, many of them derived from measured gaps. They were 0.91 and 0.93 eV off (root mean square). Half of the valence offsets were within 0.38 eV, but 19 missed by over 1 eV, and the worst by 3.9 eV. Sorted afterwards, those with a face that is said to be made neutral by a partly filled plane, or with a warning of a field, did no better than predicting no change, and those with a gap of over 6 eV were about 1.2 eV off. The work and the dipole are unchecked. About a fifth of the library was added after this comparison: most of its magnets, ordered alloys and semimetals, every crystal of over 24 atoms, and those with Pr, Nd or a noble gas.", "properties": {"valence offset": {"bar": "missed, with a mean error in a change of 0.92 eV, against a bar of 0.35 and 1.76 for predicting no change", "least_change_taken_as_resolved": "0.95 eV"}, "conduction offset": {"bar": "missed, with a mean error in a change of 0.70 eV, against a bar of 0.35 and 1.42 for predicting no change", "least_change_taken_as_resolved": "0.95 eV"}}}, "known_limit": "Our DFT code often warns that a k-mesh, which is shifted off Γ, lacks the crystal's symmetry. For 107 bulk crystals with that warning, the HSE06 gaps were within 0.1 eV of VASP's. Its effect on the slabs is untested.", "warnings": ["Nothing tests how far the two crystals would react in time, or whether this interface could be grown. Other faces, endings or oxygen contents can give very different values."], "caution": "Some of these results are doubtful; see the notes after them.", "substrate": {"formula": "TiNiSn", "space_group": "F-43m", "lattice_lengths_A": [5.893, 5.893, 5.893], "face": "(100)", "cells_in_the_ending": 2, "outer_planes_before_relaxing": "Ni, Ti₂Sn₂ at 1.5 Å, Ni₂ at 2.9 Å", "on_the_relaxed_bare_face": "each element's outermost atom lies at a depth of 0.0 Å for Ni, 1.1 Å for Sn and 1.3 Å for Ti", "hse06_gap_eV": 0.6, "r2scan_rvv10_gap_without_spin_orbit_coupling_eV": 0.54, "spin_orbit_coupling_included": true, "bare_ionisation_energy_eV": 4.64, "bare_electron_affinity_eV": 4.04}, "film": {"formula": "K2HgO2", "space_group": "I4/mmm", "lattice_lengths_A": [3.856, 3.856, 13.988], "face": "(001)", "cells_in_the_ending": 1, "outer_planes_before_relaxing": "K, O at 0.4 Å, Hg at 2.4 Å", "on_the_relaxed_bare_face": "each element's outermost atom lies at a depth of 0.0 Å for K, 0.5 Å for O and 2.4 Å for Hg", "note": "The lattice lengths are the unstrained crystal's, and the bare levels the strained film's.", "hse06_gap_eV": 3.29, "r2scan_rvv10_gap_without_spin_orbit_coupling_eV": 2.36, "spin_orbit_coupling_included": true, "bare_ionisation_energy_eV": 3.49, "bare_electron_affinity_eV": 0.2}, "fit": "5 cells of K₂HgO₂(001) on 4 of TiNiSn(100), with [120] along [01-1], in 69.5 Å² and 171 atoms; the film is strained by −3.3% and −3.3% in the plane and +1.7% along its normal", "values": {"valence_offset_eV": -2.05, "conduction_offset_eV": 0.64, "work_of_separation_J_per_m2": 0.67, "shortest_distance_across_A": 1.89, "interface_dipole_eV": -3.2, "alignment": "straddling (type I), with the lower conduction edge in TiNiSn and the higher valence edge in TiNiSn"}, "standard_errors": {}, "definitions": {"valence_offset_eV": "The film's valence edge less the substrate's.", "conduction_offset_eV": "The film's conduction edge less the substrate's.", "work_of_separation_J_per_m2": "The energy to part the interface into two relaxed slabs, with the film still strained.", "shortest_distance_across_A": "The shortest distance between an atom of the substrate and one of the film.", "interface_dipole_eV": "How far joining raises the film's levels against the substrate's, from where a common vacuum level puts them."}, "search": ["the learned potential PET-MAD, with D3's dispersion, relaxed 32 placings, and has a work of separation of 0.79 J/m² for this one", "TiNiSn(100) is made neutral by a partly filled outer plane, and ends, before relaxing and in 2 cells of its face, in Ni, Ti₂Sn₂ at 1.5 Å, Ni₂ at 2.9 Å", "K₂HgO₂ ends, before relaxing and in one cell of its face, in K, O at 0.4 Å, Hg at 2.4 Å"], "other_endings": [], "bonding": "shortest distance across 1.89 Å (O–Ni, the film's atom first); contacts within 1.17 times their covalent radii and 0.7 Å of both atoms' shortest: O–Ni 2.9 per nm² at 1.89 Å, K–Sn 5.8 per nm² at 3.38–3.65 Å, K–Ti 5.8 per nm² at 3.86–3.94 Å", "structure": {"cell_A": [[0.0, 8.334, 0.0], [-8.334, 0.0, 0.0], [0.0, 0.0, 57.6]], "symbols": "Ni Ti Sn Ti Sn Ni Ni Ti Sn Ti Sn Ni Ni Ti Sn Ti Sn Ni Ni Ti Sn Ti Sn Ni Ni Ti Sn Ti Sn Ni Ni Ti Sn Ti Sn Ni Ni Ti Sn Ti Sn Ni Ni Ti Sn Ti Sn Ni Ni Ti Sn Ti Sn Ni Ni Ti Sn Ti Sn Ni Ni Ti Sn Ti Sn Ni Ni Ti Sn Ti Sn Ni Ni Ti Sn Ti Sn Ni Ni Ti Sn Ti Sn Ni Ni Ti Sn Ti Sn Ni Ni Ti Sn Ti Sn Ni K O Hg O K K O Hg O K K O Hg O K K O Hg O K K O Hg O K K O Hg O K K O Hg O K K O Hg O K K O Hg O K K O Hg O K K O Hg O K K O Hg O K K O Hg O K K O Hg O K K O Hg O K", "substrate_atoms": 96, "positions_from_the_learned_potential_A": [[-8.33, 6.25, 6.66], [-1.96, 6.26, 8.0], [-0.0, 3.99, 7.75], [-2.21, 2.09, 8.0], [-4.17, 4.35, 7.75], [-2.08, 4.17, 9.34], [-6.25, 4.17, 9.34], [-4.17, 4.17, 10.79], [-6.25, 6.25, 10.85], [-8.33, 4.16, 10.79], [-6.25, 2.08, 10.85], [0.0, 6.25, 12.29], [0.0, 2.08, 12.29], [-2.08, 6.25, 13.76], [0.0, 4.17, 13.76], [-2.08, 2.08, 13.76], [0.0, 0.0, 13.76], [-2.08, 4.17, 15.24], [-6.25, 4.17, 15.24], [-4.17, 4.17, 16.71], [-2.08, 2.08, 16.71], [0.0, 4.17, 16.71], [-6.25, 2.08, 16.71], [0.0, 6.25, 18.18], [0.0, 2.08, 18.18], [-2.08, 6.25, 19.66], [0.0, 4.17, 19.66], [-2.08, 2.08, 19.66], [0.0, 0.0, 19.66], [-2.08, 4.17, 21.13], [-6.25, 4.17, 21.13], [-4.17, 4.17, 22.6], [-2.08, 2.08, 22.6], [0.0, 4.17, 22.6], [-6.25, 2.08, 22.6], [0.0, 6.25, 24.08], [0.0, 2.08, 24.08], [-2.09, 6.24, 25.61], [-0.01, 4.17, 25.5], [-2.08, 2.09, 25.61], [-0.02, 8.33, 25.53], [-2.09, 4.17, 27.04], [-6.25, 4.17, 26.98], [-8.32, 0.17, 28.38], [-2.2, 2.08, 28.68], [-8.33, 4.07, 28.35], [-6.1, 2.08, 28.53], [-8.2, 2.51, 29.98], [-4.17, 2.08, 6.66], [-6.12, 2.09, 8.0], [-4.17, 8.15, 7.75], [-6.38, 6.25, 8.0], [-0.0, 0.18, 7.75], [-6.25, 8.33, 9.34], [-2.08, 8.33, 9.34], [-8.33, 0.0, 10.79], [-2.09, 2.08, 10.85], [-4.17, 8.33, 10.79], [-2.08, 6.25, 10.85], [-4.17, 2.08, 12.29], [-4.17, 6.25, 12.29], [-6.25, 2.08, 13.76], [-4.17, 0.0, 13.76], [-6.25, 6.25, 13.76], [-4.17, 4.17, 13.76], [-6.25, 0.0, 15.24], [-2.08, 0.0, 15.24], [0.0, 0.0, 16.71], [-6.25, 6.25, 16.71], [-4.17, 0.0, 16.71], [-2.08, 6.25, 16.71], [-4.17, 2.08, 18.18], [-4.17, 6.25, 18.18], [-6.25, 2.08, 19.66], [-4.17, 0.0, 19.66], [-6.25, 6.25, 19.66], [-4.17, 4.17, 19.66], [-6.25, 0.0, 21.13], [-2.08, 0.0, 21.13], [0.0, 0.0, 22.6], [-6.25, 6.25, 22.6], [-4.17, 0.0, 22.6], [-2.08, 6.25, 22.6], [-4.17, 2.08, 24.08], [-4.17, 6.25, 24.08], [-6.26, 2.09, 25.55], [-4.16, 0.0, 25.53], [-6.25, 6.25, 25.55], [-4.16, 4.16, 25.51], [-6.25, 0.0, 27.0], [-2.09, 0.0, 27.08], [-4.18, 4.26, 28.36], [-6.42, 6.26, 28.52], [-4.19, 8.17, 28.38], [-1.99, 6.26, 28.68], [-4.32, 5.84, 29.98], [-3.75, 7.51, 50.94], [-1.25, 6.68, 50.45], [-6.25, 0.01, 48.47], [-6.26, 0.01, 46.5], [-3.75, 7.51, 46.06], [-6.25, 0.01, 43.82], [-3.75, 7.51, 43.37], [-3.75, 7.51, 41.39], [-3.75, 7.51, 39.4], [-6.25, 0.01, 38.95], [-3.75, 7.51, 36.71], [-1.23, 6.66, 36.45], [-6.25, 0.01, 34.41], [-6.26, 0.02, 32.44], [-3.66, 7.86, 31.98], [-0.41, 0.84, 50.94], [-6.25, 0.01, 50.45], [-2.92, 1.68, 48.47], [-2.92, 1.68, 46.5], [-0.42, 0.84, 46.06], [-2.92, 1.68, 43.82], [-0.42, 0.84, 43.37], [-0.42, 0.84, 41.39], [-0.42, 0.84, 39.4], [-2.92, 1.68, 38.95], [-0.42, 0.84, 36.71], [-6.25, 0.01, 36.38], [-2.88, 1.78, 34.49], [-2.8, 1.89, 32.53], [-0.53, 0.51, 32.0], [-2.08, 4.18, 50.94], [-7.91, 3.34, 50.45], [-4.58, 5.01, 48.47], [-4.59, 5.01, 46.5], [-2.09, 4.18, 46.06], [-4.59, 5.01, 43.82], [-2.09, 4.18, 43.37], [-2.09, 4.18, 41.39], [-2.09, 4.18, 39.4], [-4.59, 5.01, 38.95], [-2.09, 4.18, 36.71], [-7.97, 3.34, 35.75], [-4.54, 5.16, 33.78], [-4.61, 5.26, 31.72], [-2.09, 4.19, 31.62], [-7.08, 5.84, 50.94], [-4.58, 5.01, 50.45], [-1.25, 6.68, 48.47], [-1.26, 6.68, 46.5], [-7.09, 5.84, 46.06], [-1.25, 6.68, 43.82], [-7.09, 5.84, 43.37], [-7.09, 5.84, 41.39], [-7.09, 5.84, 39.4], [-1.25, 6.68, 38.95], [-7.09, 5.84, 36.71], [-4.54, 5.01, 35.74], [-1.3, 6.58, 34.48], [-1.39, 6.49, 32.53], [-7.24, 5.92, 31.76], [-5.41, 2.51, 50.94], [-2.91, 1.67, 50.45], [-7.92, 3.34, 48.47], [-7.93, 3.34, 46.5], [-5.42, 2.51, 46.06], [-7.92, 3.34, 43.82], [-5.42, 2.51, 43.37], [-5.42, 2.51, 41.39], [-5.42, 2.51, 39.4], [-7.92, 3.34, 38.95], [-5.42, 2.51, 36.71], [-2.95, 1.69, 36.45], [-7.97, 3.2, 33.78], [-7.91, 3.11, 31.72], [-5.28, 2.46, 31.76]], "relaxed_positions_A": [[-8.33, 6.25, 6.66], [-1.96, 6.26, 8.0], [-0.0, 3.99, 7.75], [-2.21, 2.09, 8.0], [-4.17, 4.35, 7.75], [-2.08, 4.17, 9.34], [-6.25, 4.17, 9.34], [-4.17, 4.17, 10.79], [-6.25, 6.25, 10.85], [-8.33, 4.16, 10.79], [-6.25, 2.08, 10.85], [0.0, 6.25, 12.29], [0.0, 2.08, 12.29], [-2.08, 6.25, 13.76], [0.0, 4.17, 13.76], [-2.08, 2.08, 13.76], [0.0, 0.0, 13.76], [-2.08, 4.17, 15.24], [-6.25, 4.17, 15.24], [-4.17, 4.17, 16.71], [-2.08, 2.08, 16.71], [0.0, 4.17, 16.71], [-6.25, 2.08, 16.71], [0.0, 6.25, 18.18], [0.0, 2.08, 18.18], [-2.08, 6.25, 19.66], [0.0, 4.17, 19.66], [-2.08, 2.08, 19.66], [0.0, 0.0, 19.66], [-2.08, 4.17, 21.13], [-6.25, 4.17, 21.13], [-4.17, 4.17, 22.6], [-2.08, 2.08, 22.6], [0.0, 4.17, 22.6], [-6.25, 2.08, 22.6], [0.0, 6.25, 24.08], [0.0, 2.08, 24.08], [-2.09, 6.24, 25.59], [-0.01, 4.17, 25.52], [-2.08, 2.09, 25.59], [-0.01, 8.33, 25.53], [-2.08, 4.17, 27.03], [-6.25, 4.17, 26.97], [-8.33, 0.1, 28.39], [-2.14, 2.07, 28.67], [-8.33, 4.16, 28.41], [-6.16, 2.07, 28.52], [-8.21, 2.59, 30.02], [-4.17, 2.08, 6.66], [-6.12, 2.09, 8.0], [-4.17, 8.15, 7.75], [-6.38, 6.25, 8.0], [-0.0, 0.18, 7.75], [-6.25, 8.33, 9.34], [-2.08, 8.33, 9.34], [-8.33, 0.0, 10.79], [-2.09, 2.08, 10.85], [-4.17, 8.33, 10.79], [-2.08, 6.25, 10.85], [-4.17, 2.08, 12.29], [-4.17, 6.25, 12.29], [-6.25, 2.08, 13.76], [-4.17, 0.0, 13.76], [-6.25, 6.25, 13.76], [-4.17, 4.17, 13.76], [-6.25, 0.0, 15.24], [-2.08, 0.0, 15.24], [0.0, 0.0, 16.71], [-6.25, 6.25, 16.71], [-4.17, 0.0, 16.71], [-2.08, 6.25, 16.71], [-4.17, 2.08, 18.18], [-4.17, 6.25, 18.18], [-6.25, 2.08, 19.66], [-4.17, 0.0, 19.66], [-6.25, 6.25, 19.66], [-4.17, 4.17, 19.66], [-6.25, 0.0, 21.13], [-2.08, 0.0, 21.13], [0.0, 0.0, 22.6], [-6.25, 6.25, 22.6], [-4.17, 0.0, 22.6], [-2.08, 6.25, 22.6], [-4.17, 2.08, 24.08], [-4.17, 6.25, 24.08], [-6.26, 2.09, 25.55], [-4.16, 0.01, 25.53], [-6.24, 6.24, 25.55], [-4.16, 4.16, 25.52], [-6.25, 0.0, 26.97], [-2.08, 0.0, 27.03], [-4.17, 4.18, 28.41], [-6.34, 6.27, 28.52], [-4.18, 8.24, 28.39], [-2.03, 6.27, 28.67], [-4.3, 5.76, 30.02], [-3.75, 7.51, 50.94], [-1.25, 6.68, 50.45], [-6.25, 0.01, 48.48], [-6.26, 0.01, 46.51], [-3.76, 7.51, 46.06], [-6.26, 0.01, 43.82], [-3.76, 7.51, 43.38], [-3.76, 7.51, 41.39], [-3.76, 7.51, 39.4], [-6.26, 0.01, 38.95], [-3.76, 7.51, 36.71], [-1.23, 6.67, 36.46], [-6.26, 0.01, 34.44], [-6.26, 0.01, 32.49], [-3.67, 7.82, 31.96], [-0.42, 0.84, 50.94], [-6.25, 0.01, 50.45], [-2.92, 1.68, 48.48], [-2.93, 1.68, 46.51], [-0.42, 0.84, 46.06], [-2.92, 1.68, 43.82], [-0.42, 0.84, 43.38], [-0.42, 0.84, 41.39], [-0.42, 0.84, 39.4], [-2.92, 1.68, 38.95], [-0.42, 0.84, 36.71], [-6.26, 0.01, 36.41], [-2.88, 1.77, 34.5], [-2.8, 1.85, 32.56], [-0.5, 0.54, 31.97], [-2.08, 4.18, 50.94], [-7.92, 3.34, 50.45], [-4.59, 5.01, 48.48], [-4.59, 5.01, 46.51], [-2.09, 4.18, 46.06], [-4.59, 5.01, 43.82], [-2.09, 4.18, 43.38], [-2.09, 4.18, 41.39], [-2.09, 4.18, 39.4], [-4.59, 5.01, 38.95], [-2.09, 4.18, 36.71], [-7.97, 3.34, 35.82], [-4.51, 5.11, 33.84], [-4.65, 5.22, 31.8], [-2.09, 4.18, 31.65], [-7.08, 5.84, 50.94], [-4.58, 5.01, 50.45], [-1.25, 6.68, 48.48], [-1.26, 6.68, 46.51], [-7.09, 5.84, 46.06], [-1.25, 6.68, 43.82], [-7.09, 5.84, 43.38], [-7.09, 5.84, 41.39], [-7.09, 5.84, 39.4], [-1.26, 6.68, 38.95], [-7.09, 5.84, 36.71], [-4.54, 5.02, 35.82], [-1.29, 6.59, 34.5], [-1.38, 6.51, 32.56], [-7.22, 5.9, 31.76], [-5.42, 2.51, 50.94], [-2.92, 1.68, 50.45], [-7.92, 3.34, 48.48], [-7.93, 3.34, 46.51], [-5.42, 2.51, 46.06], [-7.92, 3.34, 43.82], [-5.42, 2.51, 43.38], [-5.42, 2.51, 41.39], [-5.42, 2.51, 39.4], [-7.92, 3.34, 38.95], [-5.42, 2.51, 36.71], [-2.95, 1.68, 36.46], [-8.0, 3.25, 33.84], [-7.86, 3.14, 31.8], [-5.29, 2.46, 31.76]], "largest_force_eV_per_A": 0.035}, "notes_on_the_results": {"warnings": ["Alone, the slab of TiNiSn has states deep in its gap, as a face that isn't fully reconstructed does. Its bare levels, the dipole and the work may therefore be far from a real surface's, and so may the line-up where the crystals hardly bond.", "The joined cell has next to no gap in r²SCAN, so the offsets depend on how the states there are filled."]}, "run_times": ["structure search with the learned potential PET-MAD and D3 (171 atoms): 254 s on 16 vCPUs (AMD EPYC).", "r²SCAN+rVV10 potentials and edges of a bulk crystal in our DFT code, 2 runs (3 to 5 atoms): 7 s each on 16 vCPUs (AMD EPYC).", "HSE06 band edges of a bulk crystal in our DFT code, 2 runs (3 to 5 atoms): 9 to 10 s each on 16 vCPUs (AMD EPYC, Intel Xeon).", "r²SCAN+rVV10 relaxation of a slab in our DFT code, 3 runs (75 to 171 atoms): 63 to 966 s each on 16 vCPUs (Intel Xeon).", "r²SCAN+rVV10 single point of a slab in our DFT code (171 atoms): 365 s on 60 vCPUs (Intel Xeon).", "r²SCAN+rVV10 single point of a slab in our DFT code, 2 runs (75 to 96 atoms): 63 to 402 s each on 16 vCPUs (Intel Xeon)."]}